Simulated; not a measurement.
{"formula": "Sr6TiIr2O12", "space_group": "C2/m", "property": "Bader charges", "method": {"name": "r²SCAN, with Bader's analysis of the density", "program": "our DFT code", "known_error": "In our tests on over 100 crystals, our DFT code's and VASP's mean charges of an element differed by 0.01 e in the median, and by about 0.3 e at most, in perchlorates, where our DFT code's match a calculation with all the electrons."}, "notes": ["Sites are numbered by element in the order of the structure's list, and are given only where an element's atoms differ by 0.05 e or more.", "A range is over the atoms of one site, which the magnetic order or its distortion makes unlike.", "A Bader charge is not an oxidation state: in a salt it's usually smaller, and in an alloy it also counts how the atoms share the space.", "Our own script averages the atoms' charges, and gives any maximum of the density on a bond between two like atoms of a non-metal or metalloid to those atoms.", "Electrons between the atoms, as in an electride, count as an atom's unless the density has a maximum there.", "The values leave out spin–orbit coupling.", "The remaining notes are on the crystal's structure and ground state.", "Without a U, r²SCAN can turn an insulating oxide or halide with moments into a metal.", "The magnetic orders were compared without spin–orbit coupling, which is strong on Ir, and can change which is lowest.", "r²SCAN can give a metal moments that are too large, or that the real one lacks, and can choose the wrong order."], "caution": "The crystal's structure or ground state is in some doubt; see the notes after the results.", "structure": {"cell": {"a": 16.535, "b": 5.509, "c": 6.907, "beta": 113.51}, "sites": [["Sr", "4i", 0.1177, 0, 0.7069], ["Sr", "4i", 0.2154, 0, 0.2917], ["Sr", "4i", 0.4514, 0, 0.7074], ["Ti", "2a", 0, 0, 0], ["Ir", "4i", 0.3341, 0, 0.9997], ["O", "4e", 0.25, 0.25, 0], ["O", "4i", 0.0527, 0, 0.3171], ["O", "4i", 0.2806, 0, 0.6743], ["O", "4i", 0.3891, 0, 0.3246], ["O", "8j", 0.0822, 0.248, 0.0003]], "relaxed_in": "r²SCAN", "starting_structure": "a guess, made by putting other elements into another crystal's structure, and relaxing or resizing it with learned potentials"}, "values": {"mean_charges_e": {"Sr": 1.6, "Ti": 2.29, "Ir": 1.77, "O": -1.28}, "charges_of_unlike_sites_e": {"O1": {"from": -1.21, "to": -1.12}, "O2": -1.43, "O3": -1.32, "O4": -1.32, "O5": -1.23}, "mean_basin_volumes_Å3": {"Sr": 16.3, "Ti": 6.7, "Ir": 11.4, "O": 13.4}}, "ground_state": {"method": "r²SCAN", "program": "our DFT code", "energy_above_hull_meV_per_atom": 0, "magnetic_order": "ferromagnetic"}, "notes_on_the_results": {"notes": ["The remaining notes are on the crystal's structure and ground state.", "A distortion to a lower symmetry strains the crystal by up to 0.8% and shifts atoms by up to 0.03 Å, which is averaged out in the structure that is given.", "The ground state's Fermi level lies about 0.5 eV below a gap of about 0.7 eV, with 2 holes between them for every 21 atoms.", "Spin–orbit coupling takes the ground state's density of states at the Fermi level from 0.12 to 0.00 per eV per atom.", "Spin–orbit coupling takes the ground state's largest spin moment from 0.44 to 0.26 μB."]}, "run_times": {"this_property": ["Our DFT code, r²SCAN single point with Bader charges (84 atoms, 105 k-points, spin-polarised): 14 min on 32 vCPUs (AMD EPYC)."]}}